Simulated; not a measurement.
{"series": "A monolayer of SnS, of SnS's type", "what_changes": "the density of added electrons", "about": "These values are gathered from the members' own records, and the series may have further members that aren't given here. A pair of members is compared in the methods that have both. The methods disagree on it if two put it in opposite orders, each by more than any stated margin, and it's otherwise too close to tell if one is within that margin. Signs are counted likewise. A percentage is null where the mean size is within the margin. Agreement between methods doesn't show that they're right.", "quantities": [{"quantity": "the energy of the top of the reversal over the polar form, in meV per cell", "methods_and_checks": ["Plane-wave PAW DFT in VASP, for free-standing layers with static nuclei, each in its method's own structure. Each layer's type of structure is assumed, and it may never have been made in that form. The top of the reversal is the highest point of the path by which every cell reverses at once, with the lattice held and with no field or carriers. The response to carriers wasn't checked against measurements in these layers. The atoms are held."], "members": [{"member": "−10×10¹³ electrons/cm²", "r²SCAN+rVV10": 89.61, "PBEsol": -1.7, "LDA": -0.61}, {"member": "−3×10¹³ electrons/cm²", "r²SCAN+rVV10": 91.65, "PBEsol": 0.08, "LDA": -0.35}, {"member": "−1×10¹³ electrons/cm²", "r²SCAN+rVV10": 93.65, "PBEsol": 1.37, "LDA": 0.31}, {"member": "0×10¹³ electrons/cm²", "r²SCAN+rVV10": 95.31, "PBEsol": 1.98, "LDA": 0.73}, {"member": "+1×10¹³ electrons/cm²", "r²SCAN+rVV10": 89.13, "PBEsol": 1.22, "LDA": 0.91}, {"member": "+3×10¹³ electrons/cm²", "r²SCAN+rVV10": 80.0, "PBEsol": 1.3, "LDA": 1.26}], "agreement": {"margin": 0.05, "all methods": {"on_each_member's_sign": {"agree": 4, "disagree": 2}, "on_each_pair's_order": {"agree": 6, "disagree": 9}}, "PBEsol against r²SCAN+rVV10": {"on_each_member's_sign": {"agree": 5, "disagree": 1}, "on_each_pair's_order": {"agree": 10, "disagree": 5}, "mean_difference": -89.2, "mean_absolute_difference_as_percent_of_the_mean_size": 99.2, "mean_absolute_difference_in_changes_between_members_as_percent_of_their_mean_size": 93.9}, "LDA against r²SCAN+rVV10": {"on_each_member's_sign": {"agree": 4, "disagree": 2}, "on_each_pair's_order": {"agree": 6, "disagree": 9}, "mean_difference": -89.5, "mean_absolute_difference_as_percent_of_the_mean_size": 99.6, "mean_absolute_difference_in_changes_between_members_as_percent_of_their_mean_size": 104.5}}}]}